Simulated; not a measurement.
{"formula": "TaNb3Se8", "space_group": "Pm", "property": "magnetic ground state among collinear orders", "method": {"name": "r²SCAN+rVV10", "program": "dft", "known_error": "On insulators without a U in our tests, it told rightly whether a magnet has a net moment or is an antiferromagnet in 124 of 135, missed measured ordered moments by 0.4 μB on average, and gave an order to 9 of 22 that really have none. Its competing phases and elements may have used any of our builds. Put on one zero, their energies agreed within 0.13 meV per atom in nine of ten, but about one magnetic run in fifty ended in another state."}, "notes": ["The moments are spins alone, and a site's is that within a sphere whose radius is about 0.4 of its atom's shortest bond.", "A label such as Nb1 counts that element's sites, in the structure's order.", "The values with spin–orbit coupling rest on a further run, with no atom moved and the spins started along c. All the others leave it out.", "The ground state's band edges weren't searched for again with spin–orbit coupling, so its gap with that may be too wide. The ground state's two gaps alone don't show whether spin–orbit coupling has inverted the bands."], "caution": "Some of these results are doubtful; see the notes after them.", "values": {"magnetic_order": "antiferromagnetic", "kind_of_order_is_decided_in_this_method": true, "net_moment_μB_per_formula_unit": 0.0, "site_moments_μB": {"Ta": [0.12, -0.12], "Nb1": [0.52, -0.52], "Nb2": [0.56, -0.56], "Nb3": [0.16, -0.16]}, "with_spin_orbit": {"sizes_of_spin_moments_μB": {"Nb": {"from": 0.16, "to": 0.56}}}, "without_it_on_the_same_k_points": {"sizes_of_spin_moments_μB": {"Nb": {"from": 0.16, "to": 0.56}}}, "list_of_orders": [{"order": "spins opposed in half of the Nb1–Nb3 pairs at 3.47 Å, none of the Nb2–Nb3 pairs at 6.77 Å and half of the Nb1–Nb2 pairs at 6.77 Å", "energy_meV_per_magnetic_atom": -9.6}, {"order": "spins opposed in half of the Nb1–Nb3 pairs at 3.47 Å, all of the Nb2–Nb3 pairs at 6.77 Å and half of the Nb1–Nb2 pairs at 6.77 Å", "energy_meV_per_magnetic_atom": -9.4}, {"order": "the ground state's order (spins opposed in half of the Nb1–Nb3 pairs at 3.47 Å, half of the Nb2–Nb3 pairs at 6.77 Å and none of the Nb1–Nb2 pairs at 6.77 Å)", "energy_meV_per_magnetic_atom": -9.4}, {"order": "parallel spins (0.4 μB on Ta and 0.6 μB on Nb)", "energy_meV_per_magnetic_atom": 0}]}, "structure": {"cell": {"a": 5.997, "b": 3.466, "c": 13.096, "beta": 98.81}, "sites": [["Ta", "1a", 0, 0, 0], ["Nb", "1a", 0.4962, 0, 0.4999], ["Nb", "1b", 0.495, 0.5, 0.9999], ["Nb", "1b", 0.9989, 0.5, 0.5], ["Se", "1a", 0.2846, 0, 0.87], ["Se", "1a", 0.3716, 0, 0.1295], ["Se", "1a", 0.7874, 0, 0.3712], ["Se", "1a", 0.8732, 0, 0.6282], ["Se", "1b", 0.2865, 0.5, 0.3701], ["Se", "1b", 0.3734, 0.5, 0.6294], ["Se", "1b", 0.7891, 0.5, 0.8719], ["Se", "1b", 0.8744, 0.5, 0.1276]], "relaxed_in": "r²SCAN+rVV10", "starting_structure": "a guess, made by putting other elements into another crystal's structure, and relaxing or resizing it with learned potentials"}, "ground_state": {"method": "r²SCAN+rVV10", "program": "dft", "energy_above_hull_meV_per_atom": 0}, "notes_on_the_results": {"notes": ["By their coarse meshes of k-points, the list's energies can be several meV off.", "Spins are parallel out to 3.47 Å, and opposed in all of the Nb1–Nb1 pairs at 6.00 Å and in all of the Nb2–Nb2 pairs at 6.00 Å. That leaves out the Nb atoms with smaller moments. The spins form alternating (100) layers, 5.9 Å apart.", "This is the lowest state found from 37 collinear starts. The list's distances and energies, per magnetic atom, are from rougher runs with fewer k-points, on the structure relaxed from parallel spins. With the two compared states relaxed and with the full k-points, this state lies 12.6 meV per magnetic atom below parallel spins. The order that is lowest in the list has no final run to set against this one, so the pattern of the opposed spins is in doubt. The list leaves out further states, from −9.1 up. The atoms that count as magnetic here are 2/3 of the Nb.", "Calculated moments can open a gap as narrow as this crystal's in one that is really a metal, as r²SCAN's do in TaSe₂, though a real gap may also be wider."]}}